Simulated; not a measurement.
{"film": "amorphous InGaZnO₄ of low density (5.53 g/cm³)", "defect": "one H in an oxygen vacancy", "series": "Single H atoms in oxygen vacancies in amorphous InGaZnO₄ of low density (5.53 g/cm³), from site to site", "method": "Plane-wave PAW DFT in our DFT code, at the one k-point (¼, ¼, ¼) and at the film's own fixed lattice. r²SCAN found the structures, with the middle of a smooth cutoff at 330 eV in the searches and then at 540 eV. HSE06, DD-PBE0 and HISS are single points at those structures, at 510 eV. DD-PBE0 has 1/ε∞ = 0.292 of exact exchange, by the film's calculated ε∞, and HISS is a double range-separated hybrid. An even number of electrons was relaxed without spin, and then tested for a lower magnetic state in r²SCAN, but in the hybrids only at saddles with a narrow gap. \"HSE06, relaxed\" is no single point, but has each structure converged again in HSE06. At each charge DFT relaxed starting structures about the site, and for a full shell that stayed there a learned potential proposed more. The lowest form at the site was taken, which needn't be the lowest in the cell. Where hops were searched, it then settled, step by step, into any lower minimum that it reaches with its electrons kept, either over less than 0.2 eV or, if that minimum is no hop away, by a way no higher than its lowest hop. Values are for the settled form unless they say otherwise. Only forms with the H on metal were searched, and a hydroxyl beside trapped electrons may lie lower. Further electrons count as the defect's if a metal within 4.2 Å of the H has a good share of them, so their trap may be a new bond beside it. Some starts at −1 moved metals or an O by 1 to 3 Å to make room for one, and how fast such a form arises is unknown. The learned potential followed up only the first round of those starts, and only where that gave a new or lower form. A hop moves an O or H by over 1.5 Å to another site, or changes what an H is bonded to. It keeps any trapped electrons at every minimum and saddle on its way, and in r²SCAN has a barrier back of at least 0.15 eV. Its barrier is r²SCAN's highest saddle over the start, with no zero-point energy or correction for images. Where it has several, those within 0.1 eV of that one were tested too, and some lower ones, as where its prefactor is large. Its rate adds the waiting time over any of them that lengthens the wait by a quarter or more in some method. An untested one may still be the slowest. A rate is along that one way, and counts no time in any minimum but the start. A hop's end may fall further. A single hop may be undone, so these aren't the activation energies of diffusion. Climbing-image nudged elastic bands (NEBs) ran towards the likeliest neighbouring minima. A saddle was sought at each hump, and any that converged was relaxed down both sides, until saddles, or NEBs with no hump, joined the two ends, or a few rounds had run. The lowest hops found are given, with each sort of end in turn. Rates are from harmonic transition-state theory with quantum modes and no thermal expansion, times Skodje and Truhlar's tunnelling factor for a parabolic barrier. A prefactor is one saddle's rate divided by exp(−barrier/kT), so it includes the zero-point energy, which the barrier leaves out. Every method's rate has r²SCAN's prefactor, in which any other mode within 15 cm⁻¹ of zero counts as 15. The modes are the whole cell's, at the lower cutoff. Structures and charges are r²SCAN's. In, Ga and Zn count as bonded to O within 2.65, 2.35 and 2.5 Å, and to H within 2.45, 2.2 and 2.25. A bond to O is broken or made if it passes that by 0.15 Å on both sides. Coordinates are in Å from the O, the vacant site, the H or the middle of two H.", "film's_making": "The film is modelled by 8 cubic, periodic and stoichiometric cells of 168 atoms, with no surface and no hydrogen of their own. A learned potential cooled each from a melt, at 10 K/ps from 1,900 to 700 K, in a swollen box that it then released, which left it less dense, with wider voids. r²SCAN relaxed the cells to zero pressure, though a cube keeps a shear stress of about 1 GPa, and aged them: it put a vacancy (neutral, and +2) or a proton at each O, or a hydride beside each metal atom, relaxed, undid that and relaxed again, and kept any form that was over 0.04 eV lower with no O–O or metal–metal bond. A wider search can still find lower ones. A sputtered or ALD film isn't made so, and its structure may differ.", "known_errors": "At 34 sites r²SCAN's search was repeated with twice the effort and another seed. Of their 50 lowest barriers, 37 stayed within 0.05 eV. The rest moved by a median of 24%, and three several-fold, mostly as the defect began in another form. At the full cutoff and with opposite finite differences, 12 hops' r²SCAN prefactors moved by 0.08 of a decade (root mean square; 20%), but the harmonic approximation itself wasn't tested. Converged again in cells eight times as large, in r²SCAN at the lower cutoff, 61 barriers moved by 0.10 eV (root mean square; 12% of their mean), and most where the defect rearranges the film widely. Nine more had saddles whose filled level lay over r²SCAN's conduction edge or within 0.3 eV of it, and at least four of those ionised. Even with their electrons kept at the defect, the nine fell by 25% on average (17% in HSE06 at those structures), and two by over 75%. At the same structures, 31 r²SCAN barriers differed in VASP by 0.05 eV (root mean square; 6%). Against the RPA at the same structures, 36 barriers of defects with H were on average 12% lower in r²SCAN, and 7 to 8% in HSE06 and DD-PBE0, while HISS's scattered by 12%. For 24 of bare vacancies, the root mean square difference was 5% in HSE06 and DD-PBE0, 10% in r²SCAN and 14% in HISS.", "lab_check": "We found no measured barrier or rate that is known to be this defect's, so these values are unchecked. Models of films' anneals and transistors' drift that were built on like calculations have missed their tests against measurements.", "cell": {"atoms": "In24 Ga24 Zn24 O96", "side_Å": 12.94, "film's_density_g/cm³": 5.53}, "site": "cell 2, site 81 (In2Ga), an O that was chosen at random, apart from its cell's others", "charges": [{"charge": "+1", "start": {"vacant_O_site_in_the_perfect_film": {"its_metals_(and_how_many_O_each_has)": "Ga at 1.89 Å (4 O), In at 2.10 Å (5 O), In at 2.11 Å (6 O)", "Bader_charge_e": -1.31, "electron's_potential_energy_over_the_mean_at_O_eV": 0.03}, "hydrogen_is": "H on metal", "hydrogen": [{"nearest_O_Å": 2.743, "its_metals": "In at 1.88 Å (4 O), In at 1.92 Å (4 O)", "Bader_charge_e": -0.43}]}, "search": "36 relaxations at neighbouring places, 23 NEBs and 29 saddles", "hops": [{"hop": "from H on metal to a hydroxyl", "saddles_on_the_way": 1, "H_moves_Å": [1.54], "film's_change": {"furthest_move": "O by 0.42 Å", "bonds_broken": "1 Zn–O"}, "saddle": {"its_unstable_mode_moves_most": "H", "hydrogen": [{"nearest_O_Å": 1.518, "its_metals": "In at 2.07 Å (4 O), In at 2.24 Å (4 O)", "Bader_charge_e": -0.07}], "atoms_within_3.5_Å_of_the_moving_H_xyz": "H 0.00 0.00 0.00; O 1.04 0.16 1.10; In -0.56 0.86 -1.79; In -1.85 -1.26 -0.17; Ga 0.84 1.97 1.56; O 1.50 -2.22 -0.94; In 2.64 -1.03 0.34; O -2.90 0.03 1.11; Zn -1.79 0.37 2.54; O -0.96 2.17 2.10; O -1.13 -2.32 -1.88; O -1.82 2.39 -1.09; Ga 0.57 -1.97 -2.53; O 1.00 2.14 -2.29; O -1.29 -2.96 1.02", "imaginary_wavenumber_cm⁻¹": 1117}, "end": {"hydrogen_is": "a hydroxyl", "hydrogen": [{"nearest_O_Å": 0.981, "next_O_Å": 2.67, "between_those_O_Å": 3.1, "nearest_O's_metals": "Ga at 1.95 Å (4 O), In at 2.24 Å (5 O)", "Bader_charge_e": 0.53}], "trapped_electrons": {"of_the_highest_filled_level": "In with 4 O has 17% (and gains 0.64 e), In with 4 O has 13% (and gains 0.48 e)", "closest_of_those_metals": "In–In at 2.81 Å, against 3.42 in the perfect film"}}, "end_over_the_start_eV": {"r²SCAN": -0.03, "HSE06": -0.1, "DD-PBE0": -0.06, "HISS": 0.01, "HSE06, relaxed": -0.09}, "barrier_eV": {"r²SCAN": 0.88, "HSE06": 0.93, "DD-PBE0": 0.98, "HISS": 1.1, "HSE06, relaxed": 0.93}, "barrier's_range_across_methods": {"eV": 0.22, "percent_of_their_mean": 23}, "zero-point_change_eV": -0.08, "rates": {"100 °C": {"prefactor_THz": 230.0, "log10_of_the_rate_per_second": {"r²SCAN": 2.4, "HSE06": 1.9, "DD-PBE0": 1.1, "HISS": -0.6, "HSE06, relaxed": 1.8}, "range_in_decades": 3.0, "H's_rate_over_D's": 3.3}, "250 °C": {"prefactor_THz": 91.0, "log10_of_the_rate_per_second": {"r²SCAN": 5.4, "HSE06": 5.0, "DD-PBE0": 4.5, "HISS": 3.3, "HSE06, relaxed": 5.0}, "range_in_decades": 2.1, "H's_rate_over_D's": 2.1}, "400 °C": {"prefactor_THz": 63.0, "log10_of_the_rate_per_second": {"r²SCAN": 7.2, "HSE06": 6.9, "DD-PBE0": 6.4, "HISS": 5.5, "HSE06, relaxed": 6.8}, "range_in_decades": 1.7, "H's_rate_over_D's": 1.8}}}, {"hop": "from H on metal to a hydroxyl", "saddles_on_the_way": 1, "H_moves_Å": [1.58], "film's_change": {"furthest_move": "Zn by 0.82 Å", "move_over_0.5_Å": "1 Zn", "bonds_broken": "1 Zn–O", "bonds_made": "2 Zn–O"}, "saddle": {"its_unstable_mode_moves_most": "H", "hydrogen": [{"nearest_O_Å": 1.438, "next_O_Å": 2.5, "between_those_O_Å": 2.62, "nearest_O's_metals": "Ga at 1.92 Å (4 O), Zn at 2.01 Å (4 O), In at 2.13 Å (5 O)", "its_metals": "In at 2.09 Å (4 O), In at 2.13 Å (4 O)", "Bader_charge_e": -0.03}], "atoms_within_3.5_Å_of_the_moving_H_xyz": "H 0.00 0.00 0.00; O 0.94 -1.08 -0.13; In -0.69 1.59 -1.17; In -2.02 -0.51 0.42; Ga 0.32 -1.27 -1.93; O -1.34 -1.70 -1.26; O 1.19 0.86 2.27; In 2.51 -0.26 1.06; Zn 0.11 -2.80 0.51; O 0.23 0.28 -2.89; O -1.50 -2.20 1.66; O 0.88 2.84 -1.66", "imaginary_wavenumber_cm⁻¹": 1196}, "end": {"hydrogen_is": "a hydroxyl", "hydrogen": [{"nearest_O_Å": 0.987, "next_O_Å": 2.47, "between_those_O_Å": 2.57, "nearest_O's_metals": "Ga at 2.00 Å (4 O), Zn at 2.18 Å (5 O), In at 2.18 Å (5 O)", "Bader_charge_e": 0.51}], "trapped_electrons": {"of_the_highest_filled_level": "In with 4 O has 17% (and gains 0.61 e), In with 4 O has 14% (and gains 0.52 e)", "closest_of_those_metals": "In–In at 2.82 Å, against 3.42 in the perfect film"}}, "end_over_the_start_eV": {"r²SCAN": 0.32, "HSE06": 0.21, "DD-PBE0": 0.23, "HISS": 0.32, "HSE06, relaxed": 0.21}, "barrier_eV": {"r²SCAN": 1.03, "HSE06": 1.04, "DD-PBE0": 1.09, "HISS": 1.22, "HSE06, relaxed": 1.04}, "barrier's_range_across_methods": {"eV": 0.19, "percent_of_their_mean": 18}, "zero-point_change_eV": -0.07, "rates": {"100 °C": {"prefactor_THz": 250.0, "log10_of_the_rate_per_second": {"r²SCAN": 0.5, "HSE06": 0.4, "DD-PBE0": -0.3, "HISS": -2.1, "HSE06, relaxed": 0.3}, "range_in_decades": 2.6, "H's_rate_over_D's": 3.3}, "250 °C": {"prefactor_THz": 96.0, "log10_of_the_rate_per_second": {"r²SCAN": 4.1, "HSE06": 4.0, "DD-PBE0": 3.5, "HISS": 2.2, "HSE06, relaxed": 3.9}, "range_in_decades": 1.8, "H's_rate_over_D's": 2.0}, "400 °C": {"prefactor_THz": 68.0, "log10_of_the_rate_per_second": {"r²SCAN": 6.1, "HSE06": 6.1, "DD-PBE0": 5.7, "HISS": 4.7, "HSE06, relaxed": 6.0}, "range_in_decades": 1.4, "H's_rate_over_D's": 1.7}}}, {"hop": "H moves among the metals", "saddles_on_the_way": 1, "H_moves_Å": [4.59], "film's_change": {"furthest_move": "Zn by 0.68 Å", "move_over_0.5_Å": "1 Zn and 1 In", "bonds_made": "1 In–O"}, "saddle": {"its_unstable_mode_moves_most": "H", "hydrogen": [{"nearest_O_Å": 2.333, "its_metals": "Ga at 1.69 Å (4 O), In at 2.43 Å (5 O)", "Bader_charge_e": -0.45}], "atoms_within_3.5_Å_of_the_moving_H_xyz": "H 0.00 0.00 0.00; Ga -0.29 0.78 1.47; O -0.14 -1.11 2.05; In 1.25 -1.96 0.69; O -0.35 2.44 0.54; O -0.14 1.34 -2.19; O 2.52 -1.17 -0.88; In -1.89 0.27 -2.27; Ga 0.21 2.90 -1.16; O 0.07 -3.11 -0.59; O -2.06 1.11 2.26; O 0.98 1.44 2.77; O -3.05 1.26 -0.90", "imaginary_wavenumber_cm⁻¹": 225}, "end": {"hydrogen_is": "H on metal", "hydrogen": [{"nearest_O_Å": 2.489, "its_metals": "Zn at 1.59 Å (3 O)", "Bader_charge_e": -0.43}]}, "end_over_the_start_eV": {"r²SCAN": 1.3, "HSE06": 1.36, "DD-PBE0": 1.39, "HISS": 1.51, "HSE06, relaxed": 1.35}, "barrier_eV": {"r²SCAN": 1.94, "HSE06": 2.03, "DD-PBE0": 2.07, "HISS": 2.2, "HSE06, relaxed": 2.03}, "barrier's_range_across_methods": {"eV": 0.26, "percent_of_their_mean": 13}, "zero-point_change_eV": -0.06, "rates": {"100 °C": {"prefactor_THz": 430.0, "log10_of_the_rate_per_second": {"r²SCAN": -11.6, "HSE06": -12.8, "DD-PBE0": -13.3, "HISS": -15.1, "HSE06, relaxed": -12.8}, "range_in_decades": 3.6, "H's_rate_over_D's": 1.4}, "250 °C": {"prefactor_THz": 350.0, "log10_of_the_rate_per_second": {"r²SCAN": -4.1, "HSE06": -5.0, "DD-PBE0": -5.4, "HISS": -6.7, "HSE06, relaxed": -5.0}, "range_in_decades": 2.5, "H's_rate_over_D's": 1.3}, "400 °C": {"prefactor_THz": 330.0, "log10_of_the_rate_per_second": {"r²SCAN": 0.0, "HSE06": -0.7, "DD-PBE0": -1.0, "HISS": -2.0, "HSE06, relaxed": -0.7}, "range_in_decades": 2.0, "H's_rate_over_D's": 1.3}}}]}], "note_on_the_runs": "A run of rough relaxations has up to four, with the time of all and the steps of the longest.", "run_times": ["rough r²SCAN relaxations of a search, in our DFT code, 9 runs (168 atoms): 386 to 517 s each on 8 vCPUs (AMD EPYC).", "rough r²SCAN bands, with their saddles and descents, in our DFT code, 23 runs (168 atoms): 309 to 1,825 s each on 8 vCPUs (AMD EPYC, Intel Xeon).", "r²SCAN saddle search and single point, in our DFT code, 3 runs (168 atoms): 326 to 390 s each on 8 vCPUs (AMD EPYC).", "single points in HSE06, DD-PBE0, HISS, with the search for lower states, in our DFT code, 5 runs (168 atoms): 38 to 56 s each on one H200.", "HSE06 saddle search and single point, in our DFT code, 3 runs (168 atoms): 25 to 29 s each on one H200.", "r²SCAN relaxation and single point, in our DFT code, 3 runs (168 atoms): 263 to 298 s each on 8 vCPUs (AMD EPYC).", "HSE06 relaxation and single point, in our DFT code, 3 runs (168 atoms): 21 to 28 s each on one H200.", "the whole cell's rough r²SCAN force constants, by finite differences, in our DFT code, 4 runs (168 atoms): 176 to 224 s each on one H200.", "single points in HSE06, DD-PBE0, HISS, with the search for lower states, in our DFT code (168 atoms): 43 s on one H100."]}